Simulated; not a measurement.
{"formula": "Cm2(CN2)3", "space_group": "C2/m", "property": "effective masses", "method": {"name": "r²SCAN without spin–orbit coupling or phonons, as the bare bands' conductivity masses, averaged over each edge's carriers at 300 K", "program": "The DFT code and BoltzTraP2 26.3.1", "known_error": "We have no test on magnets or on f bands, whose masses depend strongly on the functional."}, "notes": ["A carrier's mass is the harmonic mean over directions.", "The distance to the next band is the least at one k-point, among the states within 0.1 eV of the edge.", "The masses are averaged over magnetic domains.", "The moments are held in their order, which a real crystal may have lost at 300 K. Another order, even of nearly the same energy, can halve or double a heavy mass.", "In reality an actinide's 5f bands are much changed by spin–orbit coupling and by correlation, which are left out, so the figures for any edge that is made of them are only a rough guide.", "The remaining notes are on the crystal's structure and ground state.", "Nearly all the compounds of Cm from which the hull is built are copies of like elements' compounds, so a missing competing phase is likelier than usual.", "The gap in r²SCAN is typically 20 to 30% too narrow, by our tests.", "r²SCAN can choose the wrong magnetic order, or give one to a crystal that really has none."], "values": {"electron_mass_mₑ": 1.1, "electron_masses_by_direction_mₑ": {"at 2° from the normal to the ab plane": 0.46, "along b": 2.5, "at 2° from a": 4.5}, "electron_density_of_states_mass_mₑ": 2.5, "effective_density_of_conduction_states_at_300_K_per_cm3": 1e+20, "distance_to_the_next_conduction_band_of_its_spin_eV": 0.35, "hole_mass_mₑ": 2.5, "hole_masses_by_direction_mₑ": {"normal to the ab plane": 1.1, "along b": 4.4, "along a": 13}, "hole_density_of_states_mass_mₑ": 4.0, "effective_density_of_valence_states_at_300_K_per_cm3": 2e+20, "distance_to_the_next_valence_band_of_its_spin_eV": 0.1}, "structure": {"cell": {"a": 14.708, "b": 3.905, "c": 5.297, "beta": 96.29}, "sites": [["Cm", "4i", 0.1342, 0, 0.5719], ["C", "2a", 0, 0, 0], ["C", "4i", 0.3281, 0, 0.9059], ["N", "4i", 0.0109, 0, 0.2324], ["N", "4i", 0.3108, 0, 0.6714], ["N", "4i", 0.3423, 0, 0.1354]], "relaxed_in": "r²SCAN", "starting_structure": "a guess, made by putting other elements into another crystal's structure, with its cell estimated from like compounds, by learned potentials and a fit to DFT's volumes"}, "ground_state": {"method": "r²SCAN", "program": "dft", "energy_above_hull_meV_per_atom": 0, "magnetic_order": "antiferromagnetic"}, "notes_on_the_results": {"notes": ["The magnetic cell is twice as large as the crystal's primitive cell. That folds the bands, so the next band can be the same one, brought from another wavevector."]}, "run_times": {"this_property": ["r²SCAN single point with band energies, 6 runs (22 atoms, 144 k-points, spin-polarised): from 46 s (bands at 1 k-point) to 2.5 min (bands at 299 k-points) on 16 vCPUs (Intel Xeon), summing to 12 min.", "BoltzTraP2, band interpolation and Boltzmann transport (22 atoms, 12 bands, 632 irreducible k-points): 9 s on 4 vCPUs (AMD EPYC).", "Together these used 3.1 vCPU-hours."]}}